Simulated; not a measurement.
{"material": "P4/nmm ThOTe(001) on P6₃/mmc AgCoO₂(10-10)", "family": "junctions of semiconductors and insulators", "design": {"substrate": "AgCoO2", "film": "ThOTe", "fit": 1}, "method": "One abrupt interface between two stoichiometric slabs in vacuum, at 0 K, with the film strained to the substrate. Indices are on the axes of each space group's standard setting. Each crystal was relaxed beforehand in r²SCAN+rVV10 in VASP. The learned potential PET-MAD ranked its faces and endings, and with D3 chose the arrangement, and but for magnetic metals and some other magnets set the film's thinning and inner displacements and each slab's far face, which DFT holds as they are. r²SCAN+rVV10 in our DFT code (PAW, 480 eV, dipole correction) relaxed up to 6 Å on each side of the interface, and the same atoms of each slab alone, for up to three pairs of endings. The values are those of the pair with the highest work of separation less the cost of its two cuts, which is the potential's less what the bare slabs gain in DFT. Band edges are those of the unstrained bulk crystals in HSE06, plus any spin–orbit shift from r²SCAN in VASP, lined up by the atoms' potentials in each slab's middle, and followed to the interface along any field there.", "check_against_measurements": {"summary": "The valence offsets were compared with published measurements on 103 pairs, whatever face was measured, and the conduction offsets on 40, many of them derived from measured gaps. They were 0.91 and 0.93 eV off (root mean square). Half of the valence offsets were within 0.38 eV, but 19 missed by over 1 eV, and the worst by 3.9 eV. Sorted afterwards, those with a face that is said to be made neutral by a partly filled plane, or with a warning of a field, did no better than predicting no change, and those with a gap of over 6 eV were about 1.2 eV off. The work and the dipole are unchecked. About a fifth of the library was added after this comparison: most of its magnets, ordered alloys and semimetals, every crystal of over 24 atoms, and those with Pr, Nd or a noble gas.", "properties": {"valence offset": {"bar": "missed, with a mean error in a change of 0.92 eV, against a bar of 0.35 and 1.76 for predicting no change", "least_change_taken_as_resolved": "0.95 eV"}, "conduction offset": {"bar": "missed, with a mean error in a change of 0.70 eV, against a bar of 0.35 and 1.42 for predicting no change", "least_change_taken_as_resolved": "0.95 eV"}}}, "warnings": ["Nothing tests how far the two crystals would react in time, or whether this interface could be grown. Other faces, endings or oxygen contents can give very different values."], "substrate": {"formula": "AgCoO2", "space_group": "P6_3/mmc", "lattice_lengths_A": [2.853, 2.853, 12.242], "face": "(10-10)", "cells_in_the_ending": 1, "outer_planes_before_relaxing": "AgO₂, Co₂ at 0.8 Å, AgO₂ at 1.6 Å, AgO₂ at 2.5 Å", "on_the_relaxed_bare_face": "each element's outermost atom lies at a depth of 0.0 Å for Ag, 0.1 Å for O and 0.9 Å for Co", "hse06_gap_eV": 2.8, "r2scan_rvv10_gap_without_spin_orbit_coupling_eV": 1.12, "spin_orbit_coupling_included": true, "bare_ionisation_energy_eV": 6.59, "bare_electron_affinity_eV": 3.8}, "film": {"formula": "ThOTe", "space_group": "P4/nmm", "lattice_lengths_A": [4.131, 4.131, 7.666], "face": "(001)", "cells_in_the_ending": 1, "outer_planes_before_relaxing": "Te, Th at 1.5 Å, O₂ at 2.8 Å", "on_the_relaxed_bare_face": "each element's outermost atom lies at a depth of 0.0 Å for Te, 1.6 Å for Th and 2.8 Å for O", "note": "The lattice lengths are the unstrained crystal's, and the bare levels the strained film's.", "hse06_gap_eV": 0.54, "r2scan_rvv10_gap_without_spin_orbit_coupling_eV": 0.61, "spin_orbit_coupling_included": true, "bare_ionisation_energy_eV": 5.47, "bare_electron_affinity_eV": 4.93}, "fit": "4 cells of ThOTe(001) on 2 of AgCoO₂(10-10), with [110] along [1-210], in 69.9 Å² and 216 atoms; the film is strained by +4.8% and −2.3% in the plane and −1.1% along its normal", "values": {"valence_offset_eV": 0.93, "conduction_offset_eV": -1.33, "work_of_separation_J_per_m2": 0.39, "shortest_distance_across_A": 3.13, "interface_dipole_eV": -0.2, "alignment": "straddling (type I), with the lower conduction edge in ThOTe and the higher valence edge in ThOTe"}, "standard_errors": {}, "definitions": {"valence_offset_eV": "The film's valence edge less the substrate's.", "conduction_offset_eV": "The film's conduction edge less the substrate's.", "work_of_separation_J_per_m2": "The energy to part the interface into two relaxed slabs, with the film still strained.", "shortest_distance_across_A": "The shortest distance between an atom of the substrate and one of the film.", "interface_dipole_eV": "How far joining raises the film's levels against the substrate's, from where a common vacuum level puts them."}, "search": ["the learned potential PET-MAD, with D3's dispersion, relaxed 32 placings, and has a work of separation of 0.37 J/m² for this one", "AgCoO₂ ends, before relaxing and in one cell of its face, in AgO₂, Co₂ at 0.8 Å, AgO₂ at 1.6 Å, AgO₂ at 2.5 Å", "ThOTe ends, before relaxing and in one cell of its face, in Te, Th at 1.5 Å, O₂ at 2.8 Å"], "other_endings": [], "bonding": "shortest distance across 3.13 Å (Te–O, the film's atom first); contacts within 1.17 times their covalent radii and 0.7 Å of both atoms' shortest: Te–Ag 5.7 per nm² at 3.28–3.29 Å", "structure": {"cell_A": [[5.706, 0.0, 0.0], [0.0, 12.242, 0.0], [0.0, 0.0, 57.6]], "symbols": "Ag O O Co Co Ag O O Ag O O Co Co Ag O O Ag O O Co Co Ag O O Ag O O Co Co Ag O O Ag O O Co Co Ag O O Ag O O Co Co Ag O O Ag O O Co Co Ag O O Ag O O Co Co Ag O O Ag O O Co Co Ag O O Ag O O Co Co Ag O O Ag O O Co Co Ag O O Ag O O Co Co Ag O O Ag O O Co Co Ag O O Ag O O Co Co Ag O O Ag O O Co Co Ag O O Ag O O Co Co Ag O O Ag O O Co Co Ag O O Ag O O Co Co Ag O O Te Th O O Th Te Te Th O O Th Te Te Th O O Th Te Te Th O O Th Te Te Th O O Th Te Te Th O O Th Te Te Th O O Th Te Te Th O O Th Te Te Th O O Th Te Te Th O O Th Te Te Th O O Th Te Te Th O O Th Te", "substrate_atoms": 144, "positions_from_the_learned_potential_A": [[1.43, 3.07, 6.63], [1.42, 0.99, 6.72], [1.43, 5.14, 6.72], [5.7, 0.13, 7.51], [0.0, 6.0, 7.51], [1.43, 9.18, 8.22], [1.42, 11.29, 8.25], [1.43, 7.08, 8.26], [0.0, 3.06, 9.1], [5.71, 0.92, 9.16], [0.0, 5.2, 9.16], [1.42, 12.21, 9.95], [1.43, 6.15, 9.95], [0.0, 9.18, 10.73], [0.0, 11.28, 10.77], [0.0, 7.09, 10.77], [1.43, 3.06, 11.57], [1.43, 0.94, 11.58], [1.43, 5.18, 11.58], [0.0, 0.0, 12.41], [0.0, 6.12, 12.41], [1.43, 9.18, 13.23], [1.43, 11.28, 13.23], [1.43, 7.08, 13.23], [0.0, 3.06, 14.05], [0.0, 0.96, 14.05], [0.0, 5.16, 14.05], [1.43, 0.0, 14.88], [1.43, 6.12, 14.88], [2.85, 9.18, 15.7], [2.85, 11.28, 15.7], [2.85, 7.08, 15.7], [1.43, 3.06, 16.52], [1.43, 0.96, 16.52], [1.43, 5.16, 16.52], [0.0, 0.0, 17.35], [0.0, 6.12, 17.35], [1.43, 9.18, 18.17], [1.43, 11.28, 18.17], [1.43, 7.08, 18.17], [0.0, 3.06, 18.99], [0.0, 0.96, 18.99], [0.0, 5.16, 18.99], [1.43, 0.0, 19.82], [1.43, 6.12, 19.82], [2.85, 9.18, 20.64], [2.85, 11.28, 20.64], [2.85, 7.08, 20.64], [1.43, 3.06, 21.46], [1.43, 0.96, 21.46], [1.43, 5.16, 21.46], [0.0, 0.0, 22.29], [0.0, 6.12, 22.29], [1.43, 9.18, 23.13], [1.43, 11.3, 23.11], [1.43, 7.07, 23.11], [0.0, 3.06, 23.97], [0.0, 0.97, 23.92], [0.0, 5.15, 23.92], [1.43, 0.03, 24.74], [1.43, 6.09, 24.74], [2.86, 9.19, 25.6], [2.86, 11.33, 25.54], [2.85, 7.05, 25.52], [1.43, 3.06, 26.5], [1.42, 0.97, 26.42], [1.43, 5.15, 26.42], [0.01, 12.14, 27.16], [0.0, 6.18, 27.19], [1.43, 9.18, 28.04], [1.44, 11.28, 27.95], [1.42, 7.08, 27.96], [4.28, 3.07, 6.63], [4.28, 0.99, 6.72], [4.28, 5.14, 6.72], [2.85, 0.13, 7.51], [2.86, 6.0, 7.51], [4.28, 9.18, 8.22], [4.28, 11.29, 8.25], [4.28, 7.08, 8.26], [2.85, 3.06, 9.1], [2.85, 0.92, 9.16], [2.86, 5.2, 9.16], [4.28, 12.21, 9.95], [4.28, 6.15, 9.95], [2.85, 9.18, 10.73], [2.85, 11.28, 10.77], [2.86, 7.09, 10.77], [4.28, 3.06, 11.57], [4.28, 0.94, 11.58], [4.28, 5.18, 11.58], [2.85, 0.0, 12.41], [2.85, 6.12, 12.41], [4.28, 9.18, 13.23], [4.28, 11.28, 13.23], [4.28, 7.08, 13.23], [2.85, 3.06, 14.05], [2.85, 0.96, 14.05], [2.85, 5.16, 14.05], [4.28, 0.0, 14.88], [4.28, 6.12, 14.88], [5.71, 9.18, 15.7], [5.71, 11.28, 15.7], [5.71, 7.08, 15.7], [4.28, 3.06, 16.52], [4.28, 0.96, 16.52], [4.28, 5.16, 16.52], [2.85, 0.0, 17.35], [2.85, 6.12, 17.35], [4.28, 9.18, 18.17], [4.28, 11.28, 18.17], [4.28, 7.08, 18.17], [2.85, 3.06, 18.99], [2.85, 0.96, 18.99], [2.85, 5.16, 18.99], [4.28, 0.0, 19.82], [4.28, 6.12, 19.82], [5.71, 9.18, 20.64], [5.71, 11.28, 20.64], [5.71, 7.08, 20.64], [4.28, 3.06, 21.46], [4.28, 0.96, 21.46], [4.28, 5.16, 21.46], [2.85, 0.0, 22.29], [2.85, 6.12, 22.29], [4.28, 9.18, 23.13], [4.28, 11.3, 23.11], [4.28, 7.07, 23.11], [2.86, 3.06, 23.97], [2.86, 0.97, 23.92], [2.86, 5.15, 23.92], [4.28, 0.03, 24.74], [4.28, 6.09, 24.74], [0.0, 9.17, 25.6], [0.0, 11.32, 25.52], [0.0, 7.03, 25.54], [4.28, 3.06, 26.5], [4.29, 0.97, 26.42], [4.27, 5.15, 26.42], [2.86, 12.18, 27.19], [2.85, 6.22, 27.16], [4.29, 9.18, 28.04], [4.27, 11.28, 27.95], [4.29, 7.08, 27.95], [0.02, 1.53, 50.97], [0.02, 10.71, 49.42], [4.3, 12.24, 48.21], [1.44, 12.24, 48.21], [0.01, 1.52, 46.97], [0.02, 10.71, 45.52], [0.02, 1.53, 43.41], [0.02, 10.71, 41.93], [4.3, 12.24, 40.67], [1.44, 12.24, 40.68], [0.02, 1.52, 39.42], [0.02, 10.71, 37.94], [0.02, 1.53, 35.83], [0.01, 10.73, 34.39], [4.28, 0.07, 33.13], [1.46, 0.07, 33.13], [0.01, 1.54, 31.89], [0.01, 10.66, 30.57], [0.02, 7.65, 50.97], [0.02, 4.59, 49.42], [4.3, 6.12, 48.21], [1.44, 6.12, 48.21], [0.01, 7.64, 46.97], [0.02, 4.59, 45.52], [0.02, 7.65, 43.41], [0.02, 4.59, 41.93], [4.3, 6.12, 40.67], [1.44, 6.12, 40.68], [0.02, 7.65, 39.42], [0.02, 4.59, 37.94], [0.02, 7.65, 35.83], [0.01, 4.56, 34.4], [4.3, 6.05, 33.13], [1.43, 6.05, 33.13], [0.01, 7.64, 32.02], [0.01, 4.61, 30.19], [2.87, 4.59, 50.97], [2.87, 1.53, 49.42], [1.45, 3.06, 48.21], [4.3, 3.06, 48.21], [2.87, 4.58, 46.97], [2.87, 1.52, 45.52], [2.87, 4.59, 43.41], [2.87, 1.53, 41.93], [1.44, 3.06, 40.67], [4.3, 3.06, 40.68], [2.87, 4.58, 39.42], [2.87, 1.52, 37.94], [2.87, 4.59, 35.83], [2.87, 1.54, 34.4], [1.44, 3.06, 33.06], [4.3, 3.06, 33.07], [2.87, 4.58, 31.89], [2.86, 1.51, 30.18], [2.87, 10.71, 50.97], [2.87, 7.65, 49.42], [1.45, 9.18, 48.21], [4.3, 9.18, 48.21], [2.87, 10.7, 46.97], [2.87, 7.65, 45.52], [2.87, 10.71, 43.41], [2.87, 7.65, 41.93], [1.44, 9.18, 40.67], [4.3, 9.18, 40.68], [2.87, 10.71, 39.42], [2.87, 7.65, 37.94], [2.87, 10.71, 35.83], [2.87, 7.63, 34.39], [1.44, 9.18, 33.23], [4.3, 9.18, 33.23], [2.86, 10.71, 32.02], [2.86, 7.7, 30.57]], "relaxed_positions_A": [[1.43, 3.07, 6.63], [1.42, 0.99, 6.72], [1.43, 5.14, 6.72], [5.7, 0.13, 7.51], [0.0, 6.0, 7.51], [1.43, 9.18, 8.22], [1.42, 11.29, 8.25], [1.43, 7.08, 8.26], [0.0, 3.06, 9.1], [5.71, 0.92, 9.16], [0.0, 5.2, 9.16], [1.42, 12.21, 9.95], [1.43, 6.15, 9.95], [0.0, 9.18, 10.73], [0.0, 11.28, 10.77], [0.0, 7.09, 10.77], [1.43, 3.06, 11.57], [1.43, 0.94, 11.58], [1.43, 5.18, 11.58], [0.0, 0.0, 12.41], [0.0, 6.12, 12.41], [1.43, 9.18, 13.23], [1.43, 11.28, 13.23], [1.43, 7.08, 13.23], [0.0, 3.06, 14.05], [0.0, 0.96, 14.05], [0.0, 5.16, 14.05], [1.43, 0.0, 14.88], [1.43, 6.12, 14.88], [2.85, 9.18, 15.7], [2.85, 11.28, 15.7], [2.85, 7.08, 15.7], [1.43, 3.06, 16.52], [1.43, 0.96, 16.52], [1.43, 5.16, 16.52], [0.0, 0.0, 17.35], [0.0, 6.12, 17.35], [1.43, 9.18, 18.17], [1.43, 11.28, 18.17], [1.43, 7.08, 18.17], [0.0, 3.06, 18.99], [0.0, 0.96, 18.99], [0.0, 5.16, 18.99], [1.43, 0.0, 19.82], [1.43, 6.12, 19.82], [2.85, 9.18, 20.64], [2.85, 11.28, 20.64], [2.85, 7.08, 20.64], [1.43, 3.06, 21.46], [1.43, 0.96, 21.46], [1.43, 5.16, 21.46], [0.0, 0.0, 22.29], [0.0, 6.12, 22.29], [1.43, 9.18, 23.14], [1.43, 11.29, 23.11], [1.43, 7.07, 23.11], [0.0, 3.06, 23.96], [0.0, 0.97, 23.92], [0.0, 5.15, 23.92], [1.43, 0.03, 24.74], [1.43, 6.09, 24.74], [2.85, 9.19, 25.63], [2.85, 11.33, 25.54], [2.85, 7.05, 25.53], [1.43, 3.06, 26.48], [1.42, 0.97, 26.42], [1.43, 5.15, 26.42], [0.0, 12.15, 27.15], [0.0, 6.19, 27.17], [1.43, 9.18, 28.08], [1.44, 11.27, 27.92], [1.41, 7.09, 27.92], [4.28, 3.07, 6.63], [4.28, 0.99, 6.72], [4.28, 5.14, 6.72], [2.85, 0.13, 7.51], [2.86, 6.0, 7.51], [4.28, 9.18, 8.22], [4.28, 11.29, 8.25], [4.28, 7.08, 8.26], [2.85, 3.06, 9.1], [2.85, 0.92, 9.16], [2.86, 5.2, 9.16], [4.28, 12.21, 9.95], [4.28, 6.15, 9.95], [2.85, 9.18, 10.73], [2.85, 11.28, 10.77], [2.86, 7.09, 10.77], [4.28, 3.06, 11.57], [4.28, 0.94, 11.58], [4.28, 5.18, 11.58], [2.85, 0.0, 12.41], [2.85, 6.12, 12.41], [4.28, 9.18, 13.23], [4.28, 11.28, 13.23], [4.28, 7.08, 13.23], [2.85, 3.06, 14.05], [2.85, 0.96, 14.05], [2.85, 5.16, 14.05], [4.28, 0.0, 14.88], [4.28, 6.12, 14.88], [5.71, 9.18, 15.7], [5.71, 11.28, 15.7], [5.71, 7.08, 15.7], [4.28, 3.06, 16.52], [4.28, 0.96, 16.52], [4.28, 5.16, 16.52], [2.85, 0.0, 17.35], [2.85, 6.12, 17.35], [4.28, 9.18, 18.17], [4.28, 11.28, 18.17], [4.28, 7.08, 18.17], [2.85, 3.06, 18.99], [2.85, 0.96, 18.99], [2.85, 5.16, 18.99], [4.28, 0.0, 19.82], [4.28, 6.12, 19.82], [5.71, 9.18, 20.64], [5.71, 11.28, 20.64], [5.71, 7.08, 20.64], [4.28, 3.06, 21.46], [4.28, 0.96, 21.46], [4.28, 5.16, 21.46], [2.85, 0.0, 22.29], [2.85, 6.12, 22.29], [4.28, 9.18, 23.14], [4.28, 11.29, 23.11], [4.28, 7.07, 23.11], [2.85, 3.06, 23.96], [2.85, 0.97, 23.92], [2.85, 5.15, 23.92], [4.28, 0.03, 24.74], [4.28, 6.09, 24.74], [0.0, 9.18, 25.63], [0.0, 11.32, 25.53], [0.0, 7.04, 25.54], [4.28, 3.06, 26.48], [4.29, 0.97, 26.42], [4.27, 5.15, 26.42], [2.85, 12.17, 27.17], [2.85, 6.22, 27.15], [4.28, 9.18, 28.08], [4.27, 11.27, 27.92], [4.29, 7.09, 27.92], [0.01, 1.53, 51.13], [0.01, 10.71, 49.59], [4.29, 12.24, 48.38], [1.44, 12.24, 48.38], [0.01, 1.52, 47.14], [0.01, 10.71, 45.69], [0.01, 1.53, 43.58], [0.01, 10.71, 42.1], [4.29, 12.24, 40.84], [1.44, 12.24, 40.84], [0.01, 1.52, 39.58], [0.01, 10.71, 38.1], [0.01, 1.53, 36.0], [0.01, 10.71, 34.53], [4.28, 0.05, 33.28], [1.45, 0.05, 33.28], [0.01, 1.54, 32.02], [0.01, 10.67, 30.64], [0.01, 7.65, 51.13], [0.01, 4.59, 49.59], [4.29, 6.12, 48.38], [1.44, 6.12, 48.38], [0.01, 7.64, 47.14], [0.01, 4.58, 45.69], [0.01, 7.65, 43.58], [0.01, 4.59, 42.1], [4.29, 6.12, 40.84], [1.44, 6.12, 40.84], [0.01, 7.64, 39.58], [0.01, 4.58, 38.1], [0.01, 7.65, 36.0], [0.01, 4.58, 34.54], [4.3, 6.06, 33.28], [1.42, 6.06, 33.28], [0.01, 7.64, 32.09], [0.01, 4.6, 30.35], [2.86, 4.59, 51.13], [2.86, 1.52, 49.59], [1.44, 3.06, 48.38], [4.29, 3.06, 48.38], [2.86, 4.58, 47.14], [2.86, 1.52, 45.69], [2.86, 4.59, 43.58], [2.86, 1.53, 42.1], [1.44, 3.06, 40.84], [4.29, 3.06, 40.84], [2.86, 4.58, 39.58], [2.86, 1.52, 38.1], [2.86, 4.59, 36.0], [2.86, 1.53, 34.54], [1.44, 3.06, 33.23], [4.29, 3.06, 33.23], [2.86, 4.58, 32.02], [2.86, 1.51, 30.35], [2.86, 10.71, 51.13], [2.86, 7.65, 49.59], [1.44, 9.18, 48.38], [4.29, 9.18, 48.38], [2.86, 10.7, 47.14], [2.86, 7.65, 45.69], [2.86, 10.71, 43.58], [2.86, 7.65, 42.1], [1.44, 9.18, 40.84], [4.29, 9.18, 40.84], [2.86, 10.7, 39.58], [2.86, 7.65, 38.1], [2.86, 10.71, 36.0], [2.86, 7.64, 34.53], [1.44, 9.18, 33.35], [4.29, 9.18, 33.35], [2.86, 10.71, 32.09], [2.86, 7.68, 30.64]], "largest_force_eV_per_A": 0.034}, "run_times": ["structure search with the learned potential PET-MAD and D3 (216 atoms): 375 s on 16 vCPUs (Intel Xeon).", "r²SCAN+rVV10 potentials and edges of a bulk crystal in our DFT code, 2 runs (6 to 8 atoms): 4 to 5 s each on 16 vCPUs (AMD EPYC).", "HSE06 band edges of a bulk crystal in our DFT code, 2 runs (6 to 8 atoms): 9 to 14 s each on 16 vCPUs (AMD EPYC).", "r²SCAN+rVV10 relaxation of a slab in our DFT code, 4 runs (72 to 216 atoms): 140 to 3,771 s each on 16 vCPUs (Intel Xeon).", "r²SCAN+rVV10 single point of a slab in our DFT code, 3 runs (72 to 216 atoms): 30 to 835 s each on 16 vCPUs (Intel Xeon)."]}